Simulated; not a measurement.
{"formula": "Y2Ir7B3", "space_group": "P6/mmm", "property": "orbital make-up of the electronic states", "method": {"name": "r²SCAN, with Löwdin's projections of the states", "program": "our DFT code", "known_error": "In our tests on 61 crystals, our DFT code and VASP agreed within 0.05 eV on a centre and 1 point on a share nine times in ten, but another choice of orbitals often changes a share by 10 to 60% of itself, and typically moves a centre by 0.1 eV, or by 0.3 for an early metal's d and 0.7 for a metal's p."}, "notes": ["Our DFT code projects the states on free atoms' orbitals, made orthogonal by Löwdin's method, and our own script averages over energy, so counts and shares are approximate.", "A shell's centre is the mean energy of the middle 80% of its filled states, over all its element's atoms, and its marks are the means around their 10% and 90% points. Its count includes its share of the bonds, so a formally empty shell has one too.", "Energies are from the Fermi level, and states are counted down to −12 eV, or −17 for Y 4d and B 2p. A shell may have gaps between its marks, so its centre is a mean and needn't be a level. Weight in a distant band can pull a mark far out, and the centre too.", "Densities of states are of both spins, and are converged to about 5%, except beside narrow peaks and in dips. Those at the Fermi level are averaged over about 0.1 eV, so beside a steep edge they take in its tail.", "The rest of the states lies in shells that aren't named, such as most elements' outer s, or in no orbital, as between the atoms. Most metals' empty p shells aren't projected on, so their neighbours' counts and shares take in part of that weight.", "The d shell of Y is wide enough to take in part of the neighbours' states, so its weight in the filled states and at the Fermi level can be too high.", "These states are calculated without spin–orbit coupling, which would split Ir 5d."], "values": {"filled_shells": {"Y 4d": {"electrons_per_atom": 2.0, "centre_eV": -3.1, "lower_mark_eV": -6.9, "upper_mark_eV": -0.6}, "Ir 5d": {"electrons_per_atom": 7.9, "centre_eV": -3.56, "lower_mark_eV": -6.7, "upper_mark_eV": -1.0}, "B 2p": {"electrons_per_atom": 2.5, "centre_eV": -5.41, "lower_mark_eV": -8.1, "upper_mark_eV": -1.8}}, "states_at_the_fermi_level_per_eV_per_atom": 0.47, "mean_states_per_eV_per_atom_in_ranges_from_the_fermi_level": {"−1.5 to 0 eV": 0.61, "−0.3 to 0 eV": 0.39, "0 to 0.3 eV": 0.54, "0 to 1.5 eV": 0.44}, "shares_at_the_fermi_level_percent": {"Ir 5d": 72, "Y 4d": 11, "B 2p": 8, "the rest": 9}, "states_at_the_fermi_level_per_eV_per_atom_of_its_element": {"Y 4d": 0.32, "Ir 5d": 0.57, "B 2p": 0.14}}, "structure": {"cell": {"a": 5.478, "c": 13.289}, "sites": [["Y", "1a", 0, 0, 0], ["Y", "1b", 0, 0, 0.5], ["Y", "2e", 0, 0, 0.2618], ["Ir", "2c", "1/3", "2/3", 0], ["Ir", "6i", 0.5, 0, 0.163], ["Ir", "6i", 0.5, 0, 0.3876], ["B", "2d", "1/3", "2/3", 0.5], ["B", "4h", "1/3", "2/3", 0.2719]], "relaxed_in": "r²SCAN", "starting_structure": "a guess, made by putting other elements into another crystal's structure, and relaxing or resizing it with learned potentials"}, "ground_state": {"method": "r²SCAN", "program": "our DFT code", "energy_above_hull_meV_per_atom": 34, "magnetic_order": "none"}, "notes_on_the_results": {"notes": ["Within 1.5 eV of the Fermi level the density of states, per eV and atom and averaged over about 0.1 eV, is highest (0.83) at −1.10 eV. Within 1.5 eV of the Fermi level it is lowest (0.32) at +0.70 eV."]}, "run_times": {"this_property": ["Our DFT code, r²SCAN single point with density of states (24 atoms, 192 k-points, 980-point k-mesh for the density of states): 35 s on 16 vCPUs (Intel Xeon)."]}}